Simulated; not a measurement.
{"formula": "Rh5Cu5B2", "space_group": "F-43m", "property": "orbital make-up of the electronic states", "method": {"name": "r²SCAN, with Löwdin's projections of the states", "program": "our DFT code", "known_error": "In our tests on 61 crystals, our DFT code and VASP agreed within 0.05 eV on a centre and 1 point on a share nine times in ten, but another choice of orbitals often changes a share by 10 to 60% of itself, and typically moves a centre by 0.1 eV, or by 0.3 for an early metal's d and 0.7 for a metal's p."}, "notes": ["Our DFT code projects the states on free atoms' orbitals, made orthogonal by Löwdin's method, and our own script averages over energy, so counts and shares are approximate.", "A shell's centre is the mean energy of the middle 80% of its filled states, over all its element's atoms, and its marks are the means around their 10% and 90% points. Its count includes its share of the bonds, so a formally empty shell has one too.", "Energies are from the Fermi level, and states are counted down to −12 eV, or −17 for B 2p. A shell may have gaps between its marks, so its centre is a mean and needn't be a level. Weight in a distant band can pull a mark far out, and the centre too.", "Densities of states are of both spins, and are converged to about 5%, except beside narrow peaks and in dips. Those at the Fermi level are averaged over about 0.1 eV, so beside a steep edge they take in its tail.", "The rest of the states lies in shells that aren't named, such as most elements' outer s, or in no orbital, as between the atoms. Most metals' empty p shells aren't projected on, so their neighbours' counts and shares take in part of that weight."], "values": {"filled_shells": {"Rh 4d": {"electrons_per_atom": 8.3, "centre_eV": -2.88, "lower_mark_eV": -5.7, "upper_mark_eV": -0.6}, "Cu 3d": {"electrons_per_atom": 9.8, "centre_eV": -2.67, "lower_mark_eV": -4.2, "upper_mark_eV": -1.3}, "B 2p": {"electrons_per_atom": 2.4, "centre_eV": -4.83, "lower_mark_eV": -6.6, "upper_mark_eV": -2.1}}, "states_at_the_fermi_level_per_eV_per_atom": 0.48, "mean_states_per_eV_per_atom_in_ranges_from_the_fermi_level": {"−1.5 to 0 eV": 1.12, "−0.3 to 0 eV": 0.71, "0 to 0.3 eV": 0.64, "0 to 1.5 eV": 0.36}, "shares_at_the_fermi_level_percent": {"Rh 4d": 68, "Cu 3d": 13, "B 2p": 4, "the rest": 14}, "states_at_the_fermi_level_per_eV_per_atom_of_its_element": {"Rh 4d": 0.78, "Cu 3d": 0.15, "B 2p": 0.12}}, "structure": {"cell": {"a": 10.379}, "sites": [["Rh", "16e", 0.1544, 0.1544, 0.1544], ["Rh", "24f", 0.3093, 0, 0], ["Cu", "16e", 0.9163, 0.9163, 0.9163], ["Cu", "24g", 0.5729, 0.25, 0.25], ["B", "16e", 0.3587, 0.3587, 0.3587]], "relaxed_in": "r²SCAN", "starting_structure": "a guess, made by putting other elements into another crystal's structure, and relaxing or resizing it with learned potentials"}, "ground_state": {"method": "r²SCAN", "program": "our DFT code", "energy_above_hull_meV_per_atom": 1, "magnetic_order": "none"}, "notes_on_the_results": {"notes": ["Within 1.5 eV of the Fermi level the density of states, per eV and atom and averaged over about 0.1 eV, is highest (1.57) at the lower end of that range. Within 1.5 eV of the Fermi level it is lowest (0.16) at +1.45 eV."]}, "run_times": {"this_property": ["Our DFT code, r²SCAN single point with density of states (24 atoms, 6×6×6 k-mesh, 11×11×11 k-mesh for the density of states): 52 s on 16 vCPUs (Intel Xeon)."]}}